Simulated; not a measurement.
{"material": "F-43m TaRuSb(110) on Pnma YF₃(010)", "family": "junctions of semiconductors and insulators", "design": {"substrate": "YF3", "film": "TaRuSb", "fit": 1}, "method": "One abrupt interface between two stoichiometric slabs in vacuum, at 0 K, with the film strained to the substrate. Indices are on the axes of each space group's standard setting. Each crystal was relaxed beforehand in r²SCAN+rVV10 in VASP. The learned potential PET-MAD ranked its faces and endings, and with D3 chose the arrangement, and but for magnetic metals and some other magnets set the film's thinning and inner displacements and each slab's far face, which DFT holds as they are. r²SCAN+rVV10 in our DFT code (PAW, 480 eV, dipole correction) relaxed up to 6 Å on each side of the interface, and the same atoms of each slab alone, for up to three pairs of endings. The values are those of the pair with the highest work of separation less the cost of its two cuts, which is the potential's less what the bare slabs gain in DFT. Band edges are those of the unstrained bulk crystals in HSE06, plus any spin–orbit shift from r²SCAN in VASP, lined up by the atoms' potentials in each slab's middle, and followed to the interface along any field there.", "check_against_measurements": {"summary": "The valence offsets were compared with published measurements on 103 pairs, whatever face was measured, and the conduction offsets on 40, many of them derived from measured gaps. They were 0.91 and 0.93 eV off (root mean square). Half of the valence offsets were within 0.38 eV, but 19 missed by over 1 eV, and the worst by 3.9 eV. Sorted afterwards, those with a face that is said to be made neutral by a partly filled plane, or with a warning of a field, did no better than predicting no change, and those with a gap of over 6 eV were about 1.2 eV off. The work and the dipole are unchecked. About a fifth of the library was added after this comparison: most of its magnets, ordered alloys and semimetals, every crystal of over 24 atoms, and those with Pr, Nd or a noble gas.", "properties": {"valence offset": {"bar": "missed, with a mean error in a change of 0.92 eV, against a bar of 0.35 and 1.76 for predicting no change", "least_change_taken_as_resolved": "0.95 eV"}, "conduction offset": {"bar": "missed, with a mean error in a change of 0.70 eV, against a bar of 0.35 and 1.42 for predicting no change", "least_change_taken_as_resolved": "0.95 eV"}}}, "known_limit": "Our DFT code often warns that a k-mesh, which is shifted off Γ, lacks the crystal's symmetry. For 107 bulk crystals with that warning, the HSE06 gaps were within 0.1 eV of VASP's. Its effect on the slabs is untested.", "warnings": ["Nothing tests how far the two crystals would react in time, or whether this interface could be grown. Other faces, endings or oxygen contents can give very different values."], "caution": "Some of these results are doubtful; see the notes after them.", "substrate": {"formula": "YF3", "space_group": "Pnma", "lattice_lengths_A": [6.37, 6.835, 4.34], "face": "(010)", "cells_in_the_ending": 1, "outer_planes_before_relaxing": "F₂, Y₂F₂ at 1.3 Å, F₂ at 2.6 Å", "on_the_relaxed_bare_face": "each element's outermost atom lies at a depth of 0.0 Å for F and 1.3 Å for Y", "hse06_gap_eV": 10.31, "r2scan_rvv10_gap_without_spin_orbit_coupling_eV": 8.72, "spin_orbit_coupling_included": true, "bare_ionisation_energy_eV": 10.79, "bare_electron_affinity_eV": 0.48}, "film": {"formula": "TaRuSb", "space_group": "F-43m", "lattice_lengths_A": [6.141, 6.141, 6.141], "face": "(110)", "cells_in_the_ending": 1, "outer_planes_before_relaxing": "TaRuSb, TaRuSb at 2.2 Å", "on_the_relaxed_bare_face": "each element's outermost atom lies at a depth of 0.0 Å for Sb, 0.3 Å for Ru and 0.3 Å for Ta", "note": "The lattice lengths are the unstrained crystal's, and the bare levels the strained film's.", "hse06_gap_eV": 1.25, "r2scan_rvv10_gap_without_spin_orbit_coupling_eV": 0.86, "spin_orbit_coupling_included": true, "bare_ionisation_energy_eV": 4.79, "bare_electron_affinity_eV": 3.54}, "fit": "1 cell of TaRuSb(110) on 1 of YF₃(010), with [1-10] along [001], in 27.6 Å² and 81 atoms; the film is strained by +3.7% and −0.1% in the plane and −1.7% along its normal", "values": {"valence_offset_eV": 6.36, "conduction_offset_eV": -2.71, "work_of_separation_J_per_m2": 0.98, "shortest_distance_across_A": 2.07, "interface_dipole_eV": 0.36, "alignment": "straddling (type I), with the lower conduction edge in TaRuSb and the higher valence edge in TaRuSb"}, "standard_errors": {}, "definitions": {"valence_offset_eV": "The film's valence edge less the substrate's.", "conduction_offset_eV": "The film's conduction edge less the substrate's.", "work_of_separation_J_per_m2": "The energy to part the interface into two relaxed slabs, with the film still strained.", "shortest_distance_across_A": "The shortest distance between an atom of the substrate and one of the film.", "interface_dipole_eV": "How far joining raises the film's levels against the substrate's, from where a common vacuum level puts them."}, "search": ["the learned potential PET-MAD, with D3's dispersion, relaxed 32 placings, and has a work of separation of 1.12 J/m² for this one", "YF₃ ends, before relaxing and in one cell of its face, in F₂, Y₂F₂ at 1.3 Å, F₂ at 2.6 Å", "TaRuSb ends, before relaxing and in one cell of its face, in TaRuSb, TaRuSb at 2.2 Å"], "other_endings": [], "bonding": "shortest distance across 2.07 Å (Ta–F, the film's atom first); contacts within 1.17 times their covalent radii and 0.7 Å of both atoms' shortest: Ta–F 3.6 per nm² at 2.07 Å, Ru–F 3.6 per nm² at 2.30 Å, Sb–Y 3.6 per nm² at 3.31 Å", "structure": {"cell_A": [[4.34, 0.0, 0.0], [0.0, 6.37, 0.0], [0.0, 0.0, 57.6]], "symbols": "F F Y Y F F F F F F Y Y F F F F F F Y Y F F F F F F Y Y F F F F F F Y Y F F F F F F Y Y F F F F Ta Ru Sb Ta Ru Sb Ta Ru Sb Ta Ru Sb Ta Ru Sb Ta Ru Sb Ta Ru Sb Ta Ru Sb Ta Ru Sb Ta Ru Sb Ta Ru Sb", "substrate_atoms": 48, "positions_from_the_learned_potential_A": [[2.77, 4.19, 7.25], [3.74, 1.01, 7.25], [4.0, 5.56, 8.52], [2.51, 2.38, 8.52], [0.45, 3.32, 8.48], [1.73, 0.13, 8.48], [3.79, 1.05, 9.84], [2.72, 4.24, 9.84], [0.52, 5.33, 10.67], [1.65, 2.14, 10.67], [0.27, 0.84, 11.97], [1.89, 4.02, 11.97], [3.97, 3.05, 11.97], [2.54, 6.23, 11.98], [1.66, 2.13, 13.25], [0.51, 5.31, 13.25], [2.68, 4.24, 14.12], [3.83, 1.06, 14.12], [4.07, 5.54, 15.39], [2.44, 2.35, 15.39], [0.37, 3.32, 15.39], [1.8, 0.13, 15.39], [3.83, 1.06, 16.67], [2.68, 4.24, 16.67], [0.51, 5.31, 17.53], [1.66, 2.13, 17.53], [0.27, 0.83, 18.81], [1.9, 4.02, 18.81], [3.97, 3.05, 18.81], [2.54, 6.24, 18.81], [1.66, 2.13, 20.09], [0.51, 5.31, 20.09], [2.68, 4.24, 20.95], [3.83, 1.06, 20.95], [4.08, 5.53, 22.2], [2.43, 2.34, 22.19], [0.36, 3.31, 22.26], [1.8, 0.12, 22.26], [3.81, 1.03, 23.55], [2.67, 4.25, 23.52], [0.49, 5.33, 24.44], [1.65, 2.11, 24.36], [0.26, 0.87, 25.67], [1.92, 4.01, 25.62], [4.01, 3.07, 25.65], [2.48, 6.23, 25.82], [1.81, 2.18, 26.82], [0.3, 5.19, 26.98], [4.24, 4.48, 50.05], [2.07, 2.95, 50.03], [4.24, 1.22, 50.35], [2.07, 1.31, 48.12], [4.24, 6.02, 48.06], [2.07, 4.52, 47.98], [4.24, 4.46, 45.89], [2.07, 2.89, 45.9], [4.24, 1.31, 45.94], [2.07, 1.29, 43.79], [4.24, 6.07, 43.79], [2.07, 4.5, 43.79], [4.24, 4.48, 41.66], [2.07, 2.89, 41.66], [4.24, 1.31, 41.66], [2.07, 1.29, 39.53], [4.24, 6.07, 39.52], [2.07, 4.5, 39.52], [4.24, 4.48, 37.39], [2.07, 2.89, 37.39], [4.24, 1.31, 37.39], [2.07, 1.29, 35.26], [4.24, 6.07, 35.26], [2.07, 4.5, 35.25], [4.24, 4.48, 33.14], [2.07, 2.89, 33.13], [4.23, 1.32, 33.13], [2.06, 1.34, 31.01], [4.25, 6.07, 31.01], [2.08, 4.55, 31.04], [4.27, 4.51, 28.89], [2.05, 3.1, 28.93], [4.19, 1.4, 28.94]], "relaxed_positions_A": [[2.77, 4.19, 7.25], [3.74, 1.01, 7.25], [4.0, 5.56, 8.52], [2.51, 2.38, 8.52], [0.45, 3.32, 8.48], [1.73, 0.13, 8.48], [3.79, 1.05, 9.84], [2.72, 4.24, 9.84], [0.52, 5.33, 10.67], [1.65, 2.14, 10.67], [0.27, 0.84, 11.97], [1.89, 4.02, 11.97], [3.97, 3.05, 11.97], [2.54, 6.23, 11.98], [1.66, 2.13, 13.25], [0.51, 5.31, 13.25], [2.68, 4.24, 14.12], [3.83, 1.06, 14.12], [4.07, 5.54, 15.39], [2.44, 2.35, 15.39], [0.37, 3.32, 15.39], [1.8, 0.13, 15.39], [3.83, 1.06, 16.67], [2.68, 4.24, 16.67], [0.51, 5.31, 17.53], [1.66, 2.13, 17.53], [0.27, 0.83, 18.81], [1.9, 4.02, 18.81], [3.97, 3.05, 18.81], [2.54, 6.24, 18.81], [1.66, 2.13, 20.09], [0.51, 5.31, 20.09], [2.68, 4.24, 20.95], [3.83, 1.06, 20.95], [4.07, 5.54, 22.23], [2.45, 2.35, 22.22], [0.37, 3.33, 22.23], [1.79, 0.13, 22.22], [3.8, 1.04, 23.53], [2.68, 4.25, 23.51], [0.51, 5.33, 24.4], [1.64, 2.11, 24.32], [0.27, 0.85, 25.68], [1.91, 4.0, 25.64], [4.01, 3.05, 25.61], [2.48, 6.21, 25.75], [1.85, 2.13, 26.76], [0.27, 5.18, 26.91], [4.24, 4.5, 50.03], [2.07, 2.97, 50.01], [4.24, 1.24, 50.32], [2.07, 1.34, 48.1], [4.24, 6.05, 48.03], [2.07, 4.54, 47.96], [4.24, 4.49, 45.87], [2.07, 2.91, 45.87], [4.24, 1.33, 45.92], [2.07, 1.32, 43.77], [4.24, 6.1, 43.77], [2.07, 4.52, 43.77], [4.24, 4.5, 41.64], [2.07, 2.91, 41.64], [4.24, 1.34, 41.63], [2.07, 1.32, 39.5], [4.24, 6.1, 39.5], [2.07, 4.52, 39.5], [4.24, 4.5, 37.37], [2.07, 2.91, 37.37], [4.24, 1.34, 37.37], [2.07, 1.32, 35.24], [4.24, 6.1, 35.23], [2.07, 4.52, 35.23], [4.25, 4.5, 33.1], [2.07, 2.91, 33.1], [4.24, 1.34, 33.11], [2.07, 1.33, 30.96], [4.25, 6.08, 30.99], [2.08, 4.54, 30.98], [4.27, 4.52, 28.84], [2.05, 3.06, 28.85], [4.19, 1.41, 28.92]], "largest_force_eV_per_A": 0.023}, "notes_on_the_results": {"warnings": ["Alone, the slab of TaRuSb has states deep in its gap, as a face that isn't fully reconstructed does. Its bare levels, the dipole and the work may therefore be far from a real surface's, and so may the line-up where the crystals hardly bond."]}, "run_times": ["structure search with the learned potential PET-MAD and D3 (81 atoms): 153 s on 16 vCPUs (AMD EPYC).", "r²SCAN+rVV10 potentials and edges of a bulk crystal in our DFT code, 2 runs (3 to 16 atoms): 5 s each on 16 vCPUs (AMD EPYC).", "HSE06 band edges of a bulk crystal in our DFT code, 2 runs (3 to 16 atoms): 8 to 9 s each on 16 vCPUs (AMD EPYC, Intel Xeon).", "r²SCAN+rVV10 relaxation of a slab in our DFT code, 3 runs (33 to 81 atoms): 52 to 264 s each on 16 vCPUs (AMD EPYC, Intel Xeon).", "r²SCAN+rVV10 single point of a slab in our DFT code, 3 runs (33 to 81 atoms): 30 to 337 s each on 16 vCPUs (Intel Xeon)."]}